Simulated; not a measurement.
{"material": "F-43m GaSb(110) on Pbca PdSe₂(001)", "family": "junctions of semiconductors and insulators", "design": {"substrate": "PdSe2", "film": "GaSb", "fit": 1}, "method": "One abrupt interface between two stoichiometric slabs in vacuum, at 0 K, with the film strained to the substrate. Indices are on the axes of each space group's standard setting. Each crystal was relaxed beforehand in r²SCAN+rVV10 in VASP. The learned potential PET-MAD ranked its faces and endings, and with D3 chose the arrangement, and but for magnetic metals and some other magnets set the film's thinning and inner displacements and each slab's far face, which DFT holds as they are. r²SCAN+rVV10 in our DFT code (PAW, 480 eV, dipole correction) relaxed up to 6 Å on each side of the interface, and the same atoms of each slab alone, for up to three pairs of endings. The values are those of the pair with the highest work of separation less the cost of its two cuts, which is the potential's less what the bare slabs gain in DFT. Band edges are those of the unstrained bulk crystals in HSE06, plus any spin–orbit shift, lined up by the atoms' potentials in each slab's middle, and followed to the interface along any field there. The spin–orbit shifts of PdSe₂ are HSE06's own, on that build. They're how far the whole zone's edges move, against the mean potential, when the coupling is turned on. The spin–orbit shifts of GaSb are from r²SCAN in VASP.", "check_against_measurements": {"summary": "The valence offsets were compared with published measurements on 103 pairs, whatever face was measured, and the conduction offsets on 40, many of them derived from measured gaps. They were 0.91 and 0.93 eV off (root mean square). Half of the valence offsets were within 0.38 eV, but 19 missed by over 1 eV, and the worst by 3.9 eV. Sorted afterwards, those with a face that is said to be made neutral by a partly filled plane, or with a warning of a field, did no better than predicting no change, and those with a gap of over 6 eV were about 1.2 eV off. The work and the dipole are unchecked. About a fifth of the library was added after this comparison: most of its magnets, ordered alloys and semimetals, every crystal of over 24 atoms, and those with Pr, Nd or a noble gas.", "properties": {"valence offset": {"bar": "missed, with a mean error in a change of 0.92 eV, against a bar of 0.35 and 1.76 for predicting no change", "least_change_taken_as_resolved": "0.95 eV"}, "conduction offset": {"bar": "missed, with a mean error in a change of 0.70 eV, against a bar of 0.35 and 1.42 for predicting no change", "least_change_taken_as_resolved": "0.95 eV"}}}, "known_limit": "Our DFT code often warns that a k-mesh, which is shifted off Γ, lacks the crystal's symmetry. For 107 bulk crystals with that warning, the HSE06 gaps were within 0.1 eV of VASP's. Its effect on the slabs is untested.", "warnings": ["Nothing tests how far the two crystals would react in time, or whether this interface could be grown. Other faces, endings or oxygen contents can give very different values."], "caution": "Some of these results are doubtful; see the notes after them.", "substrate": {"formula": "PdSe2", "space_group": "Pbca", "lattice_lengths_A": [5.777, 5.901, 7.745], "face": "(001)", "cells_in_the_ending": 1, "outer_planes_before_relaxing": "Se₂, Pd₂ at 0.7 Å, Se₂ at 1.4 Å", "on_the_relaxed_bare_face": "each element's outermost atom lies at a depth of 0.0 Å for Se and 0.8 Å for Pd", "hse06_gap_eV": 0.6, "r2scan_rvv10_gap_without_spin_orbit_coupling_eV": 0.07, "spin_orbit_coupling_included": true, "bare_ionisation_energy_eV": 5.09, "bare_electron_affinity_eV": 4.49}, "film": {"formula": "GaSb", "space_group": "F-43m", "lattice_lengths_A": [6.11, 6.11, 6.11], "face": "(110)", "cells_in_the_ending": 1, "outer_planes_before_relaxing": "GaSb, GaSb at 2.2 Å", "on_the_relaxed_bare_face": "each element's outermost atom lies at a depth of 0.0 Å for Sb and 0.8 Å for Ga", "note": "The lattice lengths are the unstrained crystal's, and the bare levels the strained film's.", "hse06_gap_eV": 0.61, "r2scan_rvv10_gap_without_spin_orbit_coupling_eV": 0.49, "spin_orbit_coupling_included": true, "bare_ionisation_energy_eV": 4.52, "bare_electron_affinity_eV": 3.9}, "fit": "4 cells of GaSb(110) on 3 of PdSe₂(001), with [001] along [010], in 102.3 Å² and 196 atoms; the film is strained by +0.3% and −3.4% in the plane and +1.4% along its normal", "values": {"valence_offset_eV": 0.25, "conduction_offset_eV": 0.26, "work_of_separation_J_per_m2": 0.26, "shortest_distance_across_A": 2.93, "interface_dipole_eV": -0.32, "alignment": "staggered (type II), with the lower conduction edge in PdSe₂ and the higher valence edge in GaSb"}, "standard_errors": {}, "definitions": {"valence_offset_eV": "The film's valence edge less the substrate's.", "conduction_offset_eV": "The film's conduction edge less the substrate's.", "work_of_separation_J_per_m2": "The energy to part the interface into two relaxed slabs, with the film still strained.", "shortest_distance_across_A": "The shortest distance between an atom of the substrate and one of the film.", "interface_dipole_eV": "How far joining raises the film's levels against the substrate's, from where a common vacuum level puts them."}, "search": ["the learned potential PET-MAD, with D3's dispersion, relaxed 32 placings, and has a work of separation of 0.27 J/m² for this one", "PdSe₂ ends, before relaxing and in one cell of its face, in Se₂, Pd₂ at 0.7 Å, Se₂ at 1.4 Å", "GaSb ends, before relaxing and in one cell of its face, in GaSb, GaSb at 2.2 Å"], "other_endings": [], "bonding": "shortest distance across 2.93 Å (Ga–Se, the film's atom first); contacts within 1.17 times their covalent radii and 0.7 Å of both atoms' shortest: Sb–Se 1.0 per nm² at 2.94 Å", "structure": {"cell_A": [[0.0, 5.901, 0.0], [-17.33, 0.0, 0.0], [0.0, 0.0, 60.48]], "symbols": "Se Se Pd Pd Se Se Se Se Pd Pd Se Se Se Se Pd Pd Se Se Se Se Pd Pd Se Se Se Se Pd Pd Se Se Se Se Pd Pd Se Se Se Se Pd Pd Se Se Se Se Pd Pd Se Se Se Se Pd Pd Se Se Se Se Pd Pd Se Se Se Se Pd Pd Se Se Se Se Pd Pd Se Se Se Se Pd Pd Se Se Se Se Pd Pd Se Se Se Se Pd Pd Se Se Se Se Pd Pd Se Se Se Se Pd Pd Se Se Se Se Pd Pd Se Se Ga Sb Ga Sb Ga Sb Ga Sb Ga Sb Ga Sb Ga Sb Ga Sb Ga Sb Ga Sb Ga Sb Ga Sb Ga Sb Ga Sb Ga Sb Ga Sb Ga Sb Ga Sb Ga Sb Ga Sb Ga Sb Ga Sb Ga Sb Ga Sb Ga Sb Ga Sb Ga Sb Ga Sb Ga Sb Ga Sb Ga Sb Ga Sb Ga Sb Ga Sb Ga Sb Ga Sb Ga Sb Ga Sb Ga Sb Ga Sb Ga Sb Ga Sb Ga Sb Ga Sb", "substrate_atoms": 108, "positions_from_the_learned_potential_A": [[-6.41, 5.23, 7.33], [-8.03, 2.28, 7.33], [-8.64, 0.04, 8.11], [-11.58, 2.99, 8.12], [-10.91, 0.72, 8.77], [-9.3, 3.67, 8.77], [-8.02, 0.69, 11.14], [-6.42, 3.64, 11.14], [-11.55, 0.0, 11.84], [-8.67, 2.95, 11.84], [-9.31, 5.2, 12.56], [-10.91, 2.25, 12.56], [-6.42, 5.2, 14.99], [-8.02, 2.25, 14.99], [-8.67, 0.0, 15.72], [-11.55, 2.95, 15.72], [-10.91, 0.7, 16.44], [-9.31, 3.65, 16.44], [-8.02, 0.7, 18.87], [-6.42, 3.65, 18.87], [-11.55, 0.0, 19.59], [-8.67, 2.95, 19.59], [-9.31, 5.2, 20.31], [-10.91, 2.25, 20.31], [-6.42, 5.2, 22.74], [-8.02, 2.25, 22.74], [-8.67, 0.0, 23.46], [-11.55, 2.95, 23.46], [-10.92, 0.69, 24.19], [-9.32, 3.64, 24.16], [-7.99, 0.62, 26.45], [-6.39, 3.6, 26.41], [-11.56, 5.81, 27.31], [-8.66, 2.89, 27.04], [-9.29, 5.1, 27.86], [-10.81, 2.17, 27.94], [-0.63, 5.23, 7.33], [-2.25, 2.28, 7.33], [-2.86, 0.04, 8.11], [-5.8, 2.99, 8.12], [-5.13, 0.72, 8.77], [-3.52, 3.67, 8.77], [-2.25, 0.69, 11.14], [-0.64, 3.64, 11.14], [-5.78, 0.0, 11.84], [-2.89, 2.95, 11.84], [-3.53, 5.2, 12.56], [-5.13, 2.25, 12.56], [-0.65, 5.2, 14.99], [-2.24, 2.25, 14.99], [-2.89, 0.0, 15.72], [-5.78, 2.95, 15.72], [-5.13, 0.7, 16.44], [-3.53, 3.65, 16.44], [-2.24, 0.7, 18.87], [-0.65, 3.65, 18.87], [-5.78, 0.0, 19.59], [-2.89, 2.95, 19.59], [-3.53, 5.2, 20.31], [-5.13, 2.25, 20.31], [-0.65, 5.2, 22.74], [-2.24, 2.25, 22.74], [-2.89, 0.0, 23.46], [-5.78, 2.95, 23.46], [-5.13, 0.69, 24.15], [-3.53, 3.64, 24.16], [-2.16, 0.64, 26.51], [-0.58, 3.62, 26.47], [-5.73, 5.86, 27.14], [-2.87, 2.91, 27.1], [-3.51, 5.12, 27.87], [-5.11, 2.23, 27.9], [-12.19, 5.23, 7.33], [-13.8, 2.28, 7.33], [-14.41, 0.04, 8.11], [-0.02, 2.99, 8.12], [-16.69, 0.72, 8.77], [-15.08, 3.67, 8.77], [-13.8, 0.69, 11.14], [-12.2, 3.64, 11.14], [0.0, 0.0, 11.84], [-14.44, 2.95, 11.84], [-15.09, 5.2, 12.56], [-16.68, 2.25, 12.56], [-12.2, 5.2, 14.99], [-13.8, 2.25, 14.99], [-14.44, 0.0, 15.72], [0.0, 2.95, 15.72], [-16.68, 0.7, 16.44], [-15.09, 3.65, 16.44], [-13.8, 0.7, 18.87], [-12.2, 3.65, 18.87], [0.0, 0.0, 19.59], [-14.44, 2.95, 19.59], [-15.09, 5.2, 20.31], [-16.68, 2.25, 20.31], [-12.2, 5.2, 22.74], [-13.8, 2.25, 22.74], [-14.44, 0.0, 23.46], [0.0, 2.95, 23.46], [-16.68, 0.69, 24.16], [-15.07, 3.64, 24.18], [-13.89, 0.59, 26.89], [-12.31, 3.54, 26.72], [-0.01, 5.84, 27.42], [-14.5, 2.83, 27.62], [-15.16, 5.05, 28.33], [-16.84, 2.23, 28.2], [-14.69, 0.05, 52.37], [-12.52, 1.31, 53.15], [-12.51, 2.51, 50.77], [-14.67, 4.02, 50.63], [-10.34, 5.51, 48.46], [-12.51, 1.1, 48.5], [-12.51, 2.54, 46.29], [-10.34, 4.03, 46.29], [-10.34, 5.49, 44.1], [-12.51, 1.07, 44.1], [-12.51, 2.54, 41.91], [-10.34, 4.03, 41.91], [-10.34, 5.49, 39.72], [-12.51, 1.07, 39.72], [-12.51, 2.54, 37.53], [-10.34, 4.03, 37.53], [-10.33, 5.49, 35.33], [-12.5, 1.08, 35.32], [-12.5, 2.44, 33.04], [-10.36, 4.01, 33.14], [-10.33, 0.03, 31.35], [-12.52, 1.29, 30.64], [-1.69, 0.05, 52.37], [-16.85, 1.31, 53.15], [-16.84, 2.51, 50.77], [-1.68, 4.02, 50.63], [-14.67, 5.51, 48.46], [-16.84, 1.1, 48.5], [-16.84, 2.54, 46.29], [-14.68, 4.03, 46.29], [-14.68, 5.49, 44.1], [-16.84, 1.07, 44.1], [-16.84, 2.54, 41.91], [-14.68, 4.03, 41.91], [-14.68, 5.49, 39.72], [-16.84, 1.07, 39.72], [-16.84, 2.54, 37.53], [-14.68, 4.03, 37.53], [-14.65, 5.46, 35.3], [-16.82, 1.06, 35.36], [-16.81, 2.53, 33.17], [-14.64, 4.0, 33.09], [-14.62, 5.67, 31.03], [-16.86, 1.14, 30.95], [-6.02, 0.05, 52.37], [-3.85, 1.31, 53.15], [-3.84, 2.51, 50.77], [-6.01, 4.02, 50.63], [-1.68, 5.51, 48.46], [-3.84, 1.1, 48.5], [-3.84, 2.54, 46.29], [-1.68, 4.03, 46.29], [-1.68, 5.49, 44.1], [-3.84, 1.07, 44.1], [-3.84, 2.54, 41.91], [-1.68, 4.03, 41.91], [-1.68, 5.49, 39.72], [-3.84, 1.07, 39.72], [-3.84, 2.54, 37.53], [-1.68, 4.03, 37.53], [-1.69, 5.52, 35.37], [-3.87, 1.09, 35.33], [-3.88, 2.51, 33.09], [-1.69, 3.97, 33.25], [-1.76, 5.83, 31.47], [-3.84, 1.29, 30.73], [-10.36, 0.05, 52.37], [-8.19, 1.31, 53.15], [-8.17, 2.51, 50.77], [-10.34, 4.02, 50.63], [-6.01, 5.51, 48.46], [-8.18, 1.1, 48.5], [-8.18, 2.54, 46.29], [-6.01, 4.03, 46.29], [-6.01, 5.49, 44.1], [-8.18, 1.07, 44.1], [-8.18, 2.54, 41.91], [-6.01, 4.03, 41.91], [-6.01, 5.49, 39.72], [-8.18, 1.07, 39.72], [-8.18, 2.54, 37.53], [-6.01, 4.03, 37.53], [-6.03, 5.51, 35.36], [-8.18, 1.11, 35.3], [-8.18, 2.51, 33.01], [-6.03, 4.04, 33.17], [-6.05, 0.04, 31.38], [-8.18, 1.34, 30.61]], "relaxed_positions_A": [[-6.41, 5.23, 7.33], [-8.03, 2.28, 7.33], [-8.64, 0.04, 8.11], [-11.58, 2.99, 8.12], [-10.91, 0.72, 8.77], [-9.3, 3.67, 8.77], [-8.02, 0.69, 11.14], [-6.42, 3.64, 11.14], [-11.55, 0.0, 11.84], [-8.67, 2.95, 11.84], [-9.31, 5.2, 12.56], [-10.91, 2.25, 12.56], [-6.42, 5.2, 14.99], [-8.02, 2.25, 14.99], [-8.67, 0.0, 15.72], [-11.55, 2.95, 15.72], [-10.91, 0.7, 16.44], [-9.31, 3.65, 16.44], [-8.02, 0.7, 18.87], [-6.42, 3.65, 18.87], [-11.55, 0.0, 19.59], [-8.67, 2.95, 19.59], [-9.31, 5.2, 20.31], [-10.91, 2.25, 20.31], [-6.42, 5.2, 22.74], [-8.02, 2.25, 22.74], [-8.67, 0.0, 23.46], [-11.55, 2.95, 23.46], [-10.92, 0.7, 24.19], [-9.32, 3.65, 24.17], [-7.99, 0.66, 26.48], [-6.38, 3.66, 26.43], [-11.58, 5.84, 27.3], [-8.65, 2.92, 27.05], [-9.3, 5.13, 27.88], [-10.81, 2.2, 27.91], [-0.63, 5.23, 7.33], [-2.25, 2.28, 7.33], [-2.86, 0.04, 8.11], [-5.8, 2.99, 8.12], [-5.13, 0.72, 8.77], [-3.52, 3.67, 8.77], [-2.25, 0.69, 11.14], [-0.64, 3.64, 11.14], [-5.78, 0.0, 11.84], [-2.89, 2.95, 11.84], [-3.53, 5.2, 12.56], [-5.13, 2.25, 12.56], [-0.65, 5.2, 14.99], [-2.24, 2.25, 14.99], [-2.89, 0.0, 15.72], [-5.78, 2.95, 15.72], [-5.13, 0.7, 16.44], [-3.53, 3.65, 16.44], [-2.24, 0.7, 18.87], [-0.65, 3.65, 18.87], [-5.78, 0.0, 19.59], [-2.89, 2.95, 19.59], [-3.53, 5.2, 20.31], [-5.13, 2.25, 20.31], [-0.65, 5.2, 22.74], [-2.24, 2.25, 22.74], [-2.89, 0.0, 23.46], [-5.78, 2.95, 23.46], [-5.13, 0.7, 24.17], [-3.53, 3.65, 24.17], [-2.17, 0.69, 26.52], [-0.61, 3.7, 26.42], [-5.73, 5.9, 27.18], [-2.87, 2.94, 27.12], [-3.5, 5.16, 27.9], [-5.1, 2.26, 27.94], [-12.19, 5.23, 7.33], [-13.8, 2.28, 7.33], [-14.41, 0.04, 8.11], [-0.02, 2.99, 8.12], [-16.69, 0.72, 8.77], [-15.08, 3.67, 8.77], [-13.8, 0.69, 11.14], [-12.2, 3.64, 11.14], [0.0, 0.0, 11.84], [-14.44, 2.95, 11.84], [-15.09, 5.2, 12.56], [-16.68, 2.25, 12.56], [-12.2, 5.2, 14.99], [-13.8, 2.25, 14.99], [-14.44, 0.0, 15.72], [0.0, 2.95, 15.72], [-16.68, 0.7, 16.44], [-15.09, 3.65, 16.44], [-13.8, 0.7, 18.87], [-12.2, 3.65, 18.87], [0.0, 0.0, 19.59], [-14.44, 2.95, 19.59], [-15.09, 5.2, 20.31], [-16.68, 2.25, 20.31], [-12.2, 5.2, 22.74], [-13.8, 2.25, 22.74], [-14.44, 0.0, 23.46], [0.0, 2.95, 23.46], [-16.68, 0.7, 24.18], [-15.08, 3.65, 24.19], [-13.9, 0.61, 26.89], [-12.33, 3.59, 26.7], [-0.01, 5.88, 27.42], [-14.5, 2.85, 27.64], [-15.17, 5.07, 28.33], [-16.87, 2.27, 28.22], [-14.68, 0.01, 52.38], [-12.52, 1.27, 53.16], [-12.5, 2.47, 50.78], [-14.67, 3.98, 50.63], [-10.34, 5.47, 48.46], [-12.5, 1.06, 48.51], [-12.51, 2.5, 46.29], [-10.34, 3.99, 46.29], [-10.34, 5.45, 44.1], [-12.51, 1.04, 44.1], [-12.51, 2.5, 41.91], [-10.34, 3.99, 41.91], [-10.34, 5.45, 39.72], [-12.51, 1.04, 39.72], [-12.51, 2.5, 37.53], [-10.34, 3.99, 37.53], [-10.33, 5.45, 35.34], [-12.49, 1.04, 35.33], [-12.49, 2.4, 33.06], [-10.36, 3.99, 33.13], [-10.34, 0.02, 31.34], [-12.54, 1.29, 30.64], [-1.69, 0.01, 52.38], [-16.85, 1.27, 53.16], [-16.84, 2.47, 50.78], [-1.67, 3.98, 50.63], [-14.67, 5.47, 48.46], [-16.84, 1.06, 48.51], [-16.84, 2.5, 46.29], [-14.67, 3.99, 46.29], [-14.67, 5.45, 44.1], [-16.84, 1.04, 44.1], [-16.84, 2.5, 41.91], [-14.67, 3.99, 41.91], [-14.67, 5.45, 39.72], [-16.84, 1.04, 39.72], [-16.84, 2.5, 37.53], [-14.67, 3.99, 37.53], [-14.65, 5.44, 35.33], [-16.82, 1.03, 35.35], [-16.81, 2.49, 33.16], [-14.63, 3.94, 33.13], [-14.6, 5.66, 31.15], [-16.82, 1.1, 30.92], [-6.02, 0.01, 52.38], [-3.85, 1.27, 53.16], [-3.84, 2.47, 50.78], [-6.01, 3.98, 50.63], [-1.67, 5.47, 48.46], [-3.84, 1.06, 48.51], [-3.84, 2.5, 46.29], [-1.67, 3.99, 46.29], [-1.67, 5.45, 44.1], [-3.84, 1.04, 44.1], [-3.84, 2.5, 41.91], [-1.67, 3.99, 41.91], [-1.67, 5.45, 39.72], [-3.84, 1.04, 39.72], [-3.84, 2.5, 37.53], [-1.67, 3.99, 37.53], [-1.68, 5.48, 35.38], [-3.86, 1.05, 35.34], [-3.88, 2.49, 33.12], [-1.68, 3.94, 33.24], [-1.74, 5.8, 31.44], [-3.82, 1.29, 30.75], [-10.35, 0.01, 52.38], [-8.18, 1.27, 53.16], [-8.17, 2.47, 50.78], [-10.34, 3.98, 50.63], [-6.01, 5.47, 48.46], [-8.17, 1.06, 48.51], [-8.17, 2.5, 46.29], [-6.01, 3.99, 46.29], [-6.01, 5.45, 44.1], [-8.17, 1.04, 44.1], [-8.17, 2.5, 41.91], [-6.01, 3.99, 41.91], [-6.01, 5.45, 39.72], [-8.17, 1.04, 39.72], [-8.17, 2.5, 37.53], [-6.01, 3.99, 37.53], [-6.03, 5.48, 35.37], [-8.19, 1.08, 35.31], [-8.18, 2.49, 33.05], [-6.03, 4.02, 33.17], [-6.04, 0.02, 31.38], [-8.17, 1.35, 30.64]], "largest_force_eV_per_A": 0.016}, "notes_on_the_results": {"warnings": ["The comparison with measurements had no search of the whole zone, and took every spin–orbit shift from r²SCAN, so it doesn't test how the edges of PdSe₂ are found here."]}, "run_times": ["structure search with the learned potential PET-MAD and D3 (196 atoms): 182 s on 16 vCPUs (Intel Xeon).", "r²SCAN+rVV10 potentials and edges of a bulk crystal in our DFT code, 2 runs (2 to 12 atoms): 4 to 7 s each on 16 vCPUs (AMD EPYC).", "HSE06 band edges of a bulk crystal in our DFT code, 2 runs (2 to 12 atoms): 8 to 19 s each on 16 vCPUs (AMD EPYC).", "r²SCAN+rVV10 relaxation of a slab in our DFT code, 3 runs (88 to 196 atoms): 164 to 3,227 s each on 16 vCPUs (Intel Xeon).", "r²SCAN+rVV10 single point of a slab in our DFT code, 3 runs (88 to 196 atoms): 153 to 1,153 s each on 16 vCPUs (Intel Xeon).", "HSE06 band edges of PdSe₂, at listed points and over the zone, in our DFT code (12 atoms): 21 s on 16 vCPUs (AMD EPYC).", "HSE06 band edges of PdSe₂ over the zone, without and with spin–orbit coupling, each started from r²SCAN, in our DFT code (12 atoms): 339 s on 16 vCPUs (Intel Xeon).", "HSE06 band edges of GaSb, at listed points and over the zone, in our DFT code (2 atoms): 11 s on 16 vCPUs (AMD EPYC)."]}